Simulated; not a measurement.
{"material": "amorphous Si₆₃Y₃₇ oxynitride with 16% N", "family": "silicate, aluminate and oxynitride glasses", "design": {"Al": 0, "Mg": 0, "Sr": 0, "La": 0, "Y": 37, "Sc": 0, "Ta": 0, "Ti": 0, "nitrogen": 16}, "nominal_atomic_percent": {"Si": 23.5, "Y": 13.8, "O": 52.66, "N": 10.03}, "method": "One small cell of this glass, which a learned potential quenched from the melt. r²SCAN in the DFT code relaxed the atoms without spin, in a cell whose volume the potential had set, and HSE06 was run on the result. A gap lies between a cell's highest filled and lowest empty levels at Γ, so tail and defect states count. The formation energy is from the elements' crystals and O₂ and N₂ molecules, with no correction. The quench is many orders of magnitude faster than any real melt's, and the glass has no hydrogen or pores, so a deposited film may be denser or lighter. This composition may crystallise, unmix or lose nitrogen when it is really melted.", "check_against_measurements": "None of these values has been checked against measurements.", "atoms_in_the_cell": {"N": 8, "O": 41, "Si": 19, "Y": 10}, "shows_crystalline_order": false, "formation_energy_ev_per_atom": -2.895, "r2scan_gap_ev": 3.461, "hse06_gap_ev": 4.368, "relaxation": {"converged": true, "steps": 7, "energy_change_ev": -0.106, "largest_force_left_ev_per_angstrom": 0.032}, "structure_from_the_learned_potential": {"cubic_cell_side_angstrom": 10.128, "positions_angstrom": {"N": [[4.042, 4.818, 4.028], [6.991, 1.487, 6.73], [1.43, 5.908, 5.444], [1.023, 1.271, 5.949], [2.268, 3.967, 1.887], [9.09, 9.426, 6.641], [2.125, 6.893, 2.327], [6.587, 7.551, 0.001]], "O": [[10.122, 8.301, 3.883], [0.625, 2.458, 0.246], [4.121, 7.738, 5.68], [7.265, 3.91, 7.567], [4.636, 2.79, 2.304], [6.073, 6.084, 5.208], [6.41, 0.801, 1.72], [0.678, 5.549, 0.49], [2.197, 3.659, 6.686], [2.859, 10.019, 4.225], [6.758, 4.439, 3.395], [2.904, 1.448, 0.668], [0.507, 0.719, 3.331], [5.699, 6.699, 2.597], [9.668, 9.381, 1.35], [6.191, 5.043, 0.526], [3.685, 1.156, 7.511], [2.837, 3.617, 9.362], [8.774, 5.709, 5.195], [7.106, 9.38, 8.389], [9.474, 7.071, 8.991], [10.087, 3.142, 7.864], [6.601, 9.006, 5.946], [8.097, 9.626, 3.471], [10.047, 3.589, 5.292], [3.925, 5.449, 6.939], [1.84, 7.783, 9.826], [3.491, 9.057, 1.13], [8.45, 1.62, 9.058], [0.746, 0.086, 8.468], [1.559, 5.826, 8.112], [4.078, 6.588, 0.442], [1.727, 8.877, 6.432], [8.561, 3.896, 10.068], [7.702, 2.085, 3.57], [6.04, 6.886, 7.624], [4.543, 8.858, 8.381], [5.584, 0.402, 4.088], [5.944, 2.459, 9.265], [0.177, 5.157, 3.112], [2.63, 2.362, 3.949]], "Si": [[1.718, 1.078, 4.373], [9.703, 9.553, 2.929], [4.997, 6.581, 6.347], [0.584, 9.926, 6.836], [1.357, 5.419, 1.993], [0.117, 5.182, 4.733], [7.519, 10.008, 6.856], [6.959, 0.69, 3.259], [7.15, 2.346, 8.186], [2.252, 5.325, 6.752], [5.958, 8.207, 8.726], [0.848, 6.539, 9.351], [5.632, 6.522, 0.951], [9.559, 2.828, 9.39], [5.529, 5.461, 3.709], [2.198, 2.923, 0.52], [3.436, 3.595, 3.095], [2.895, 7.557, 1.021], [0.785, 2.845, 6.5]], "Y": [[2.153, 7.778, 4.468], [8.242, 7.833, 5.046], [6.689, 3.1, 1.476], [9.101, 9.295, 9.463], [7.67, 3.553, 5.225], [4.504, 9.917, 6.007], [4.23, 3.139, 7.955], [4.168, 0.62, 2.325], [2.852, 10.003, 9.174], [7.661, 5.626, 9.07]]}}, "structure_relaxed_by_dft": {"cubic_cell_side_angstrom": 10.128, "positions_angstrom": {"N": [[4.026, 4.848, 3.974], [6.924, 1.463, 6.725], [1.435, 5.912, 5.438], [1.04, 1.263, 5.961], [2.241, 3.93, 1.896], [9.08, 9.443, 6.59], [2.15, 6.847, 2.325], [6.61, 7.587, 0.006]], "O": [[0.031, 8.326, 3.851], [0.575, 2.414, 0.257], [4.136, 7.754, 5.684], [7.296, 3.905, 7.525], [4.645, 2.79, 2.292], [6.056, 6.041, 5.225], [6.429, 0.8, 1.737], [0.677, 5.527, 0.488], [2.205, 3.666, 6.67], [2.88, 10.013, 4.242], [6.734, 4.461, 3.365], [2.859, 1.407, 0.708], [0.546, 0.74, 3.331], [5.693, 6.735, 2.609], [9.692, 9.43, 1.343], [6.243, 5.078, 0.561], [3.637, 1.137, 7.554], [2.78, 3.574, 9.397], [8.779, 5.725, 5.183], [7.097, 9.376, 8.355], [9.491, 7.077, 8.997], [10.116, 3.111, 7.876], [6.611, 8.981, 5.907], [8.133, 9.671, 3.474], [10.047, 3.597, 5.312], [3.917, 5.47, 6.943], [1.858, 7.756, 9.84], [3.508, 9.024, 1.159], [8.421, 1.627, 9.033], [0.714, 0.026, 8.462], [1.558, 5.813, 8.119], [4.116, 6.581, 0.448], [1.687, 8.844, 6.396], [8.575, 3.915, 10.043], [7.695, 2.119, 3.563], [6.032, 6.896, 7.636], [4.541, 8.876, 8.37], [5.603, 0.441, 4.108], [5.935, 2.513, 9.247], [0.165, 5.155, 3.119], [2.674, 2.356, 3.963]], "Si": [[1.747, 1.082, 4.385], [9.735, 9.591, 2.919], [5.001, 6.593, 6.358], [0.577, 9.906, 6.825], [1.351, 5.398, 1.993], [0.121, 5.183, 4.74], [7.504, 9.998, 6.82], [6.969, 0.71, 3.273], [7.12, 2.353, 8.156], [2.249, 5.33, 6.749], [5.947, 8.222, 8.735], [0.855, 6.533, 9.363], [5.663, 6.551, 0.962], [9.541, 2.809, 9.379], [5.516, 5.485, 3.705], [2.141, 2.868, 0.55], [3.443, 3.594, 3.079], [2.92, 7.527, 1.027], [0.798, 2.837, 6.504]], "Y": [[2.19, 7.769, 4.449], [8.296, 7.876, 5.011], [6.694, 3.113, 1.499], [9.047, 9.274, 9.485], [7.644, 3.59, 5.197], [4.522, 9.939, 6.032], [4.168, 3.113, 7.997], [4.196, 0.614, 2.336], [2.812, 9.974, 9.203], [7.658, 5.623, 9.064]]}}, "run_times": ["a learned potential's quench at 7 K/ps in LAMMPS, 4 melts to a run, 4 runs (397 to 402 atoms): 3,435 to 4,429 s each on 4 vCPUs (AMD EPYC, Intel Xeon).", "a learned potential's quench of 6 small cells in LAMMPS (83 atoms): 251 s on 4 vCPUs (AMD EPYC).", "r²SCAN relaxation, 6 runs (78 to 83 atoms): 23 to 76 s each on 16 vCPUs (AMD EPYC, Intel Xeon).", "r²SCAN single point, 6 runs (78 to 83 atoms): 6 to 9 s each on 16 vCPUs (AMD EPYC, Intel Xeon).", "HSE06 single point, 6 runs (78 to 83 atoms): 13 to 21 s each on 16 vCPUs (AMD EPYC, Intel Xeon)."]}